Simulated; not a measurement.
{"material": "Pmc2₁ AlInN₂(100) [wurtzite (11-20)] on Fm-3m PbS(110)", "family": "junctions of semiconductors and insulators", "design": {"substrate": "PbS", "film": "AlInN2", "fit": 1}, "method": "One abrupt interface between two stoichiometric slabs in vacuum, at 0 K, with the film strained to the substrate. Indices are on the axes of each space group's standard setting. Each crystal was relaxed beforehand in r²SCAN+rVV10 in VASP. The learned potential PET-MAD ranked its faces and endings, and with D3 chose the arrangement, and but for magnetic metals and some other magnets set the film's thinning and inner displacements and each slab's far face, which DFT holds as they are. r²SCAN+rVV10 in our DFT code (PAW, 480 eV, dipole correction) relaxed up to 6 Å on each side of the interface, and the same atoms of each slab alone, for up to three pairs of endings. The values are those of the pair with the highest work of separation less the cost of its two cuts, which is the potential's less what the bare slabs gain in DFT. Band edges are those of the unstrained bulk crystals in HSE06, plus any spin–orbit shift, lined up by the atoms' potentials in each slab's middle, and followed to the interface along any field there. The spin–orbit shifts of PbS are HSE06's own, on that build. They're how far the whole zone's edges move, against the mean potential, when the coupling is turned on. The spin–orbit shifts of AlInN₂ are from r²SCAN in VASP.", "check_against_measurements": {"summary": "The valence offsets were compared with published measurements on 103 pairs, whatever face was measured, and the conduction offsets on 40, many of them derived from measured gaps. They were 0.91 and 0.93 eV off (root mean square). Half of the valence offsets were within 0.38 eV, but 19 missed by over 1 eV, and the worst by 3.9 eV. Sorted afterwards, those with a face that is said to be made neutral by a partly filled plane, or with a warning of a field, did no better than predicting no change, and those with a gap of over 6 eV were about 1.2 eV off. The work and the dipole are unchecked. About a fifth of the library was added after this comparison: most of its magnets, ordered alloys and semimetals, every crystal of over 24 atoms, and those with Pr, Nd or a noble gas.", "properties": {"valence offset": {"bar": "missed, with a mean error in a change of 0.92 eV, against a bar of 0.35 and 1.76 for predicting no change", "least_change_taken_as_resolved": "0.95 eV"}, "conduction offset": {"bar": "missed, with a mean error in a change of 0.70 eV, against a bar of 0.35 and 1.42 for predicting no change", "least_change_taken_as_resolved": "0.95 eV"}}}, "known_limit": "Our DFT code often warns that a k-mesh, which is shifted off Γ, lacks the crystal's symmetry. For 107 bulk crystals with that warning, the HSE06 gaps were within 0.1 eV of VASP's. Its effect on the slabs is untested.", "warnings": ["Under this face, AlInN₂'s ordered cell has planes with unlike shares of In and Al, where a random alloy's are alike. So its bare levels and the values belong to this ordering and ending, and needn't be the alloy's.", "AlInN₂ is a small ordered cell, which stands for a crystal whose mixed atoms are usually disordered. Its gap and band edges may differ from a random one's by a few tenths of an eV.", "Nothing tests how far the two crystals would react in time, or whether this interface could be grown. Other faces, endings or oxygen contents can give very different values."], "caution": "Some of these results are doubtful; see the notes after them.", "substrate": {"formula": "PbS", "space_group": "Fm-3m", "lattice_lengths_A": [5.944, 5.944, 5.944], "face": "(110)", "cells_in_the_ending": 1, "outer_planes_before_relaxing": "PbS, PbS at 2.1 Å", "on_the_relaxed_bare_face": "each element's outermost atom lies at a depth of 0.0 Å for S and 0.0 Å for Pb", "hse06_gap_eV": 0.3, "r2scan_rvv10_gap_without_spin_orbit_coupling_eV": 0.59, "spin_orbit_coupling_included": true, "bare_ionisation_energy_eV": 4.51, "bare_electron_affinity_eV": 4.2}, "film": {"formula": "AlInN2", "space_group": "Pmc2_1", "lattice_lengths_A": [3.288, 5.762, 5.368], "face": "(100)", "cells_in_the_ending": 1, "outer_planes_before_relaxing": "In₂N₂, Al₂N₂ at 1.6 Å", "on_the_relaxed_bare_face": "each element's outermost atom lies at a depth of 0.0 Å for N, 0.0 Å for In and 1.5 Å for Al", "note": "The lattice lengths are the unstrained crystal's, and the bare levels the strained film's.", "hse06_gap_eV": 2.51, "r2scan_rvv10_gap_without_spin_orbit_coupling_eV": 1.75, "spin_orbit_coupling_included": true, "bare_ionisation_energy_eV": 6.01, "bare_electron_affinity_eV": 3.5}, "fit": "3 cells of AlInN₂(100) on 4 of PbS(110), with [010] along [001], in 99.9 Å² and 232 atoms; the film is strained by +4.4% and +3.2% in the plane and −2.0% along its normal", "values": {"valence_offset_eV": -1.47, "conduction_offset_eV": 0.74, "work_of_separation_J_per_m2": 1.0, "shortest_distance_across_A": 2.32, "interface_dipole_eV": 0.03, "alignment": "straddling (type I), with the lower conduction edge in PbS and the higher valence edge in PbS"}, "standard_errors": {}, "definitions": {"valence_offset_eV": "The film's valence edge less the substrate's.", "conduction_offset_eV": "The film's conduction edge less the substrate's.", "work_of_separation_J_per_m2": "The energy to part the interface into two relaxed slabs, with the film still strained.", "shortest_distance_across_A": "The shortest distance between an atom of the substrate and one of the film.", "interface_dipole_eV": "How far joining raises the film's levels against the substrate's, from where a common vacuum level puts them."}, "search": ["the learned potential PET-MAD, with D3's dispersion, relaxed 32 placings of 2 pairs of endings, and has a work of separation of 0.95 J/m² for this one", "PbS ends, before relaxing and in one cell of its face, in PbS, PbS at 2.1 Å", "AlInN₂ ends, before relaxing and in one cell of its face, in In₂N₂, Al₂N₂ at 1.6 Å", "AlInN₂'s indices are on its ordered cell's axes, and its (100) is the (11-20) face of its parent wurtzite"], "other_endings": ["in the same DFT with AlInN₂ ending in Al₂N₂, In₂N₂ at 1.6 Å, which ranks 0.28 J/m² behind: valence offset −1.61 eV, conduction offset +0.60 eV, dipole +0.66 eV and work of separation 0.73 J/m², with a bare ionisation energy of 6.78 eV for AlInN₂ and Al–S nearest across (its joined cell's furthest atom, of S, moved 0.99 Å; less sure, for a rearranged bare slab)"], "bonding": "shortest distance across 2.32 Å (N–Pb, the film's atom first); contacts within 1.17 times their covalent radii and 0.7 Å of both atoms' shortest: N–Pb 3.0 per nm² at 2.32–2.49 Å, In–S 4.0 per nm² at 2.44–2.54 Å", "structure": {"cell_A": [[0.0, 5.944, 0.0], [-16.813, 0.0, 0.0], [0.0, 0.0, 56.0]], "symbols": "Pb S Pb S Pb S Pb S Pb S Pb S Pb S Pb S Pb S Pb S Pb S Pb S Pb S Pb S Pb S Pb S Pb S Pb S Pb S Pb S Pb S Pb S Pb S Pb S Pb S Pb S Pb S Pb S Pb S Pb S Pb S Pb S Pb S Pb S Pb S Pb S Pb S Pb S Pb S Pb S Pb S Pb S Pb S Pb S Al Al N N In In N N Al Al N N In In N N Al Al N N In In N N Al Al N N In In N N Al Al N N In In N N Al Al N N In In N N Al Al N N In In N N Al Al N N In In N N Al Al N N In In N N Al Al N N In In N N Al Al N N In In N N Al Al N N In In N N Al Al N N In In N N Al Al N N In In N N Al Al N N In In N N Al Al N N In In N N Al Al N N In In N N Al Al N N In In N N", "substrate_atoms": 88, "positions_from_the_learned_potential_A": [[-12.61, 0.22, 7.37], [-12.61, 2.88, 7.45], [-10.51, 3.02, 9.29], [-10.51, 0.03, 9.22], [-12.61, 0.08, 11.59], [-12.61, 2.87, 11.62], [-10.51, 2.97, 13.61], [-10.51, 0.0, 13.61], [-12.61, 0.0, 15.72], [-12.61, 2.97, 15.72], [-10.51, 2.97, 17.82], [-10.51, 0.0, 17.82], [-12.61, 0.0, 19.92], [-12.61, 2.97, 19.92], [-10.51, 2.97, 22.02], [-10.51, 0.0, 22.02], [-12.59, 0.01, 24.17], [-12.61, 3.01, 24.01], [-10.43, 3.07, 26.03], [-10.45, 5.86, 25.92], [-12.42, 2.85, 28.83], [-12.05, 0.17, 28.76], [-8.41, 0.22, 7.37], [-8.41, 2.88, 7.45], [-6.31, 3.02, 9.29], [-6.3, 0.03, 9.22], [-8.41, 0.08, 11.59], [-8.4, 2.87, 11.62], [-6.3, 2.97, 13.61], [-6.3, 0.0, 13.61], [-8.41, 0.0, 15.72], [-8.41, 2.97, 15.72], [-6.3, 2.97, 17.82], [-6.3, 0.0, 17.82], [-8.41, 0.0, 19.92], [-8.41, 2.97, 19.92], [-6.3, 2.97, 22.02], [-6.3, 0.0, 22.02], [-8.31, 0.0, 24.22], [-8.35, 2.97, 24.2], [-6.35, 3.03, 26.56], [-6.31, 5.88, 26.35], [-9.32, 0.11, 28.7], [-9.1, 3.0, 28.59], [-4.2, 0.22, 7.37], [-4.21, 2.88, 7.45], [-2.1, 3.02, 9.29], [-2.1, 0.03, 9.22], [-4.2, 0.08, 11.59], [-4.2, 2.87, 11.62], [-2.1, 2.97, 13.61], [-2.1, 0.0, 13.61], [-4.2, 0.0, 15.72], [-4.2, 2.97, 15.72], [-2.1, 2.97, 17.82], [-2.1, 0.0, 17.82], [-4.2, 0.0, 19.92], [-4.2, 2.97, 19.92], [-2.1, 2.97, 22.02], [-2.1, 0.0, 22.02], [-4.23, 5.93, 24.42], [-4.18, 2.95, 24.57], [-2.12, 3.01, 26.45], [-2.19, 5.88, 26.48], [-4.22, 0.04, 28.56], [-4.11, 2.89, 28.46], [-16.81, 0.22, 7.37], [-0.0, 2.88, 7.45], [-14.71, 3.02, 9.29], [-14.71, 0.03, 9.22], [-0.0, 0.08, 11.59], [-16.81, 2.87, 11.62], [-14.71, 2.97, 13.61], [-14.71, 0.0, 13.61], [0.0, 0.0, 15.72], [0.0, 2.97, 15.72], [-14.71, 2.97, 17.82], [-14.71, 0.0, 17.82], [0.0, 0.0, 19.92], [0.0, 2.97, 19.92], [-14.71, 2.97, 22.02], [-14.71, 0.0, 22.02], [-0.03, 5.93, 24.28], [-0.01, 2.98, 24.15], [-14.71, 3.03, 25.94], [-14.79, 5.78, 26.25], [-15.95, 0.05, 28.96], [-15.21, 2.61, 28.77], [-1.57, 2.17, 48.35], [-15.58, 0.74, 48.35], [-3.34, 2.19, 48.63], [-0.54, 0.71, 48.63], [-15.49, 3.43, 47.16], [-1.48, 5.42, 47.16], [-0.91, 3.33, 47.03], [-3.71, 5.51, 47.04], [-1.51, 2.38, 45.42], [-15.52, 0.52, 45.42], [-3.46, 2.25, 45.47], [-0.66, 0.65, 45.47], [-15.52, 3.4, 43.85], [-1.51, 5.45, 43.84], [-0.95, 3.31, 43.85], [-3.75, 5.54, 43.84], [-1.52, 2.39, 42.23], [-15.53, 0.51, 42.23], [-3.46, 2.23, 42.23], [-0.66, 0.67, 42.23], [-15.52, 3.4, 40.62], [-1.51, 5.45, 40.62], [-0.95, 3.31, 40.62], [-3.75, 5.54, 40.62], [-1.52, 2.39, 39.01], [-15.53, 0.51, 39.01], [-3.46, 2.23, 39.01], [-0.66, 0.67, 39.01], [-15.52, 3.4, 37.4], [-1.51, 5.45, 37.4], [-0.95, 3.31, 37.4], [-3.75, 5.54, 37.4], [-1.52, 2.39, 35.79], [-15.53, 0.51, 35.79], [-3.46, 2.23, 35.79], [-0.66, 0.67, 35.79], [-15.53, 3.39, 34.19], [-1.5, 5.45, 34.2], [-0.96, 3.31, 34.21], [-3.75, 5.54, 34.17], [-1.52, 2.42, 32.57], [-15.52, 0.51, 32.56], [-3.45, 2.23, 32.51], [-0.65, 0.7, 32.52], [-15.64, 3.43, 31.08], [-1.64, 5.34, 31.12], [-0.91, 3.42, 31.14], [-3.74, 5.51, 30.99], [-7.17, 2.17, 48.35], [-4.37, 0.74, 48.35], [-8.95, 2.19, 48.63], [-6.14, 0.71, 48.63], [-4.28, 3.43, 47.16], [-7.08, 5.42, 47.16], [-6.52, 3.33, 47.03], [-9.32, 5.51, 47.04], [-7.12, 2.38, 45.42], [-4.31, 0.52, 45.42], [-9.07, 2.25, 45.47], [-6.26, 0.65, 45.47], [-4.31, 3.4, 43.85], [-7.11, 5.45, 43.84], [-6.56, 3.31, 43.85], [-9.36, 5.54, 43.84], [-7.13, 2.39, 42.23], [-4.32, 0.51, 42.23], [-9.07, 2.23, 42.23], [-6.27, 0.67, 42.23], [-4.31, 3.4, 40.62], [-7.11, 5.45, 40.62], [-6.56, 3.31, 40.62], [-9.36, 5.54, 40.62], [-7.13, 2.39, 39.01], [-4.32, 0.51, 39.01], [-9.07, 2.23, 39.01], [-6.27, 0.67, 39.01], [-4.31, 3.4, 37.4], [-7.11, 5.45, 37.4], [-6.56, 3.31, 37.4], [-9.36, 5.54, 37.4], [-7.13, 2.39, 35.79], [-4.32, 0.51, 35.79], [-9.07, 2.23, 35.79], [-6.27, 0.67, 35.79], [-4.32, 3.39, 34.16], [-7.11, 5.44, 34.22], [-6.56, 3.32, 34.22], [-9.36, 5.54, 34.19], [-7.1, 2.41, 32.59], [-4.31, 0.52, 32.55], [-9.05, 2.23, 32.54], [-6.24, 0.69, 32.56], [-4.37, 3.4, 30.95], [-7.17, 5.3, 31.2], [-6.45, 3.38, 31.15], [-9.28, 5.49, 31.09], [-12.78, 2.17, 48.35], [-9.98, 0.74, 48.35], [-14.55, 2.19, 48.63], [-11.75, 0.71, 48.63], [-9.88, 3.43, 47.16], [-12.68, 5.42, 47.16], [-12.12, 3.33, 47.03], [-14.92, 5.51, 47.04], [-12.72, 2.38, 45.42], [-9.92, 0.52, 45.42], [-14.67, 2.25, 45.47], [-11.87, 0.65, 45.47], [-9.92, 3.4, 43.85], [-12.72, 5.45, 43.84], [-12.16, 3.31, 43.85], [-14.96, 5.54, 43.84], [-12.73, 2.39, 42.23], [-9.93, 0.51, 42.23], [-14.67, 2.23, 42.23], [-11.87, 0.67, 42.23], [-9.92, 3.4, 40.62], [-12.72, 5.45, 40.62], [-12.16, 3.31, 40.62], [-14.96, 5.54, 40.62], [-12.73, 2.39, 39.01], [-9.93, 0.51, 39.01], [-14.67, 2.23, 39.01], [-11.87, 0.67, 39.01], [-9.92, 3.4, 37.4], [-12.72, 5.45, 37.4], [-12.16, 3.31, 37.4], [-14.96, 5.54, 37.4], [-12.73, 2.39, 35.79], [-9.93, 0.51, 35.79], [-14.67, 2.23, 35.79], [-11.87, 0.67, 35.79], [-9.92, 3.4, 34.18], [-12.72, 5.45, 34.19], [-12.16, 3.32, 34.18], [-14.97, 5.53, 34.18], [-12.71, 2.39, 32.58], [-9.91, 0.52, 32.59], [-14.64, 2.22, 32.54], [-11.85, 0.67, 32.56], [-9.88, 3.42, 30.96], [-12.75, 5.45, 31.01], [-12.08, 3.35, 31.05], [-14.91, 5.49, 31.02]], "relaxed_positions_A": [[-12.61, 0.22, 7.37], [-12.61, 2.88, 7.45], [-10.51, 3.02, 9.29], [-10.51, 0.03, 9.22], [-12.61, 0.08, 11.59], [-12.61, 2.87, 11.62], [-10.51, 2.97, 13.61], [-10.51, 0.0, 13.61], [-12.61, 0.0, 15.72], [-12.61, 2.97, 15.72], [-10.51, 2.97, 17.82], [-10.51, 0.0, 17.82], [-12.61, 0.0, 19.92], [-12.61, 2.97, 19.92], [-10.51, 2.97, 22.02], [-10.51, 0.0, 22.02], [-12.57, 0.01, 24.14], [-12.6, 3.0, 24.01], [-10.44, 3.06, 26.01], [-10.45, 5.83, 25.9], [-12.42, 2.89, 28.8], [-12.05, 0.21, 28.74], [-8.41, 0.22, 7.37], [-8.41, 2.88, 7.45], [-6.31, 3.02, 9.29], [-6.3, 0.03, 9.22], [-8.41, 0.08, 11.59], [-8.4, 2.87, 11.62], [-6.3, 2.97, 13.61], [-6.3, 0.0, 13.61], [-8.41, 0.0, 15.72], [-8.41, 2.97, 15.72], [-6.3, 2.97, 17.82], [-6.3, 0.0, 17.82], [-8.41, 0.0, 19.92], [-8.41, 2.97, 19.92], [-6.3, 2.97, 22.02], [-6.3, 0.0, 22.02], [-8.3, 0.0, 24.21], [-8.33, 2.95, 24.2], [-6.36, 3.01, 26.54], [-6.34, 5.89, 26.39], [-9.32, 0.12, 28.66], [-9.08, 2.97, 28.59], [-4.2, 0.22, 7.37], [-4.21, 2.88, 7.45], [-2.1, 3.02, 9.29], [-2.1, 0.03, 9.22], [-4.2, 0.08, 11.59], [-4.2, 2.87, 11.62], [-2.1, 2.97, 13.61], [-2.1, 0.0, 13.61], [-4.2, 0.0, 15.72], [-4.2, 2.97, 15.72], [-2.1, 2.97, 17.82], [-2.1, 0.0, 17.82], [-4.2, 0.0, 19.92], [-4.2, 2.97, 19.92], [-2.1, 2.97, 22.02], [-2.1, 0.0, 22.02], [-4.24, 5.94, 24.38], [-4.19, 2.95, 24.55], [-2.11, 3.0, 26.4], [-2.16, 5.9, 26.44], [-4.2, 0.04, 28.47], [-4.1, 2.87, 28.43], [-16.81, 0.22, 7.37], [-0.0, 2.88, 7.45], [-14.71, 3.02, 9.29], [-14.71, 0.03, 9.22], [-0.0, 0.08, 11.59], [-16.81, 2.87, 11.62], [-14.71, 2.97, 13.61], [-14.71, 0.0, 13.61], [0.0, 0.0, 15.72], [0.0, 2.97, 15.72], [-14.71, 2.97, 17.82], [-14.71, 0.0, 17.82], [0.0, 0.0, 19.92], [0.0, 2.97, 19.92], [-14.71, 2.97, 22.02], [-14.71, 0.0, 22.02], [-0.04, 5.93, 24.24], [-0.03, 2.95, 24.15], [-14.7, 3.01, 25.93], [-14.81, 5.75, 26.32], [-15.98, 0.07, 28.89], [-15.22, 2.63, 28.75], [-1.57, 2.18, 48.34], [-15.58, 0.75, 48.34], [-3.34, 2.2, 48.62], [-0.54, 0.72, 48.61], [-15.49, 3.44, 47.15], [-1.48, 5.43, 47.15], [-0.91, 3.34, 47.02], [-3.72, 5.52, 47.02], [-1.51, 2.39, 45.41], [-15.52, 0.53, 45.41], [-3.46, 2.26, 45.45], [-0.66, 0.66, 45.45], [-15.52, 3.41, 43.83], [-1.51, 5.46, 43.83], [-0.95, 3.32, 43.83], [-3.75, 5.55, 43.83], [-1.52, 2.4, 42.22], [-15.53, 0.52, 42.22], [-3.47, 2.24, 42.22], [-0.66, 0.68, 42.22], [-15.52, 3.41, 40.61], [-1.51, 5.46, 40.61], [-0.95, 3.32, 40.61], [-3.75, 5.55, 40.61], [-1.52, 2.4, 39.0], [-15.53, 0.52, 39.0], [-3.47, 2.24, 39.0], [-0.66, 0.68, 39.0], [-15.52, 3.41, 37.39], [-1.51, 5.46, 37.39], [-0.95, 3.32, 37.39], [-3.75, 5.55, 37.39], [-1.52, 2.4, 35.78], [-15.53, 0.52, 35.78], [-3.47, 2.24, 35.78], [-0.66, 0.68, 35.78], [-15.54, 3.4, 34.16], [-1.51, 5.46, 34.17], [-0.96, 3.32, 34.21], [-3.76, 5.55, 34.17], [-1.52, 2.43, 32.56], [-15.51, 0.52, 32.53], [-3.45, 2.24, 32.5], [-0.64, 0.71, 32.5], [-15.63, 3.45, 31.05], [-1.64, 5.37, 31.09], [-0.91, 3.44, 31.15], [-3.73, 5.51, 30.98], [-7.18, 2.18, 48.34], [-4.37, 0.75, 48.34], [-8.95, 2.2, 48.62], [-6.15, 0.72, 48.61], [-4.28, 3.44, 47.15], [-7.08, 5.43, 47.15], [-6.52, 3.34, 47.02], [-9.32, 5.52, 47.02], [-7.12, 2.39, 45.41], [-4.31, 0.53, 45.41], [-9.07, 2.26, 45.45], [-6.26, 0.66, 45.45], [-4.31, 3.41, 43.83], [-7.12, 5.46, 43.83], [-6.56, 3.32, 43.83], [-9.36, 5.55, 43.83], [-7.13, 2.4, 42.22], [-4.32, 0.52, 42.22], [-9.07, 2.24, 42.22], [-6.27, 0.68, 42.22], [-4.31, 3.41, 40.61], [-7.12, 5.46, 40.61], [-6.56, 3.32, 40.61], [-9.36, 5.55, 40.61], [-7.13, 2.4, 39.0], [-4.32, 0.52, 39.0], [-9.07, 2.24, 39.0], [-6.27, 0.68, 39.0], [-4.31, 3.41, 37.39], [-7.12, 5.46, 37.39], [-6.56, 3.32, 37.39], [-9.36, 5.55, 37.39], [-7.13, 2.4, 35.78], [-4.32, 0.52, 35.78], [-9.07, 2.24, 35.78], [-6.27, 0.68, 35.78], [-4.32, 3.4, 34.13], [-7.12, 5.46, 34.19], [-6.56, 3.33, 34.22], [-9.36, 5.55, 34.19], [-7.1, 2.42, 32.57], [-4.3, 0.52, 32.53], [-9.04, 2.25, 32.53], [-6.24, 0.7, 32.53], [-4.35, 3.41, 30.9], [-7.16, 5.32, 31.15], [-6.43, 3.41, 31.15], [-9.27, 5.5, 31.09], [-12.78, 2.18, 48.34], [-9.98, 0.75, 48.34], [-14.55, 2.2, 48.62], [-11.75, 0.72, 48.61], [-9.88, 3.44, 47.15], [-12.69, 5.43, 47.15], [-12.12, 3.34, 47.02], [-14.92, 5.52, 47.02], [-12.72, 2.39, 45.41], [-9.92, 0.53, 45.41], [-14.67, 2.26, 45.45], [-11.87, 0.66, 45.45], [-9.92, 3.41, 43.83], [-12.72, 5.46, 43.83], [-12.16, 3.32, 43.83], [-14.96, 5.55, 43.83], [-12.73, 2.4, 42.22], [-9.93, 0.52, 42.22], [-14.67, 2.24, 42.22], [-11.87, 0.68, 42.22], [-9.92, 3.41, 40.61], [-12.72, 5.46, 40.61], [-12.16, 3.32, 40.61], [-14.96, 5.55, 40.61], [-12.73, 2.4, 39.0], [-9.93, 0.52, 39.0], [-14.67, 2.24, 39.0], [-11.87, 0.68, 39.0], [-9.92, 3.41, 37.39], [-12.72, 5.46, 37.39], [-12.16, 3.32, 37.39], [-14.96, 5.55, 37.39], [-12.73, 2.4, 35.78], [-9.93, 0.52, 35.78], [-14.67, 2.24, 35.78], [-11.87, 0.68, 35.78], [-9.92, 3.41, 34.15], [-12.73, 5.46, 34.16], [-12.16, 3.33, 34.17], [-14.97, 5.54, 34.17], [-12.71, 2.4, 32.55], [-9.91, 0.53, 32.57], [-14.64, 2.23, 32.53], [-11.84, 0.69, 32.54], [-9.88, 3.44, 30.94], [-12.75, 5.47, 30.97], [-12.07, 3.38, 31.04], [-14.91, 5.5, 31.0]], "largest_force_eV_per_A": 0.057}, "notes_on_the_results": {"warnings": ["Spin–orbit coupling may close or invert PbS's gap, so its edges may be out by a few tenths of an eV.", "The joined cell has rearranged, moving an atom of S in PbS by 3.3 Å, and another search could end elsewhere.", "Alone, the slab of PbS has rearranged, moving an atom of S by 4.3 Å. Its bare levels are that slab's, and the work is measured against it.", "The comparison with measurements had no search of the whole zone, and took every spin–orbit shift from r²SCAN, so it doesn't test how the edges of PbS are found here."]}, "run_times": ["structure search with the learned potential PET-MAD and D3 (232 atoms): 774 s on 16 vCPUs (AMD EPYC).", "r²SCAN+rVV10 potentials and edges of a bulk crystal in our DFT code, 2 runs (2 to 8 atoms): 5 s each on 16 vCPUs (AMD EPYC).", "HSE06 band edges of a bulk crystal in our DFT code, 2 runs (2 to 8 atoms): 8 to 9 s each on 16 vCPUs (AMD EPYC).", "r²SCAN+rVV10 relaxation of a slab in our DFT code, 5 runs (88 to 232 atoms): 99 to 1,534 s each on 16 vCPUs (AMD EPYC, Intel Xeon).", "r²SCAN+rVV10 single point of a slab in our DFT code, 5 runs (88 to 232 atoms): 63 to 425 s each on 16 vCPUs (AMD EPYC, Intel Xeon).", "HSE06 band edges of PbS, at listed points and over the zone, in our DFT code (2 atoms): 9 s on 16 vCPUs (AMD EPYC).", "HSE06 band edges of PbS over the zone, without and with spin–orbit coupling, each started from r²SCAN, in our DFT code (2 atoms): 54 s on 16 vCPUs (Intel Xeon).", "HSE06 band edges of AlInN₂, at listed points and over the zone, in our DFT code (8 atoms): 13 s on 16 vCPUs (Intel Xeon)."]}